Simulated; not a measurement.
{"formula": "K3LaGe2O7", "space_group": "P6_3/mmc", "property": "band gap", "method": {"name": "HSE06, without phonons or spin–orbit coupling, but for the values that name the coupling", "program": "dft", "known_error": "In our tests on crystals other than halides to which it gave 4 to 6 eV, HSE06 missed 14 measured band gaps by 0.4 eV on average, nearly always too narrow, and 28 edges of absorption by as much, either way."}, "values": {"band_gap_eV": 4.83, "gap_type": "direct", "valence_top_at": "Γ", "conduction_bottom_at": "Γ", "least_direct_gap_eV": 4.83, "band_gap_with_spin_orbit_eV": 4.83}, "structure": {"cell": {"a": 6.095, "c": 15.143}, "sites": [["K", "2b", 0, 0, 0.25], ["K", "4f", "1/3", "2/3", 0.5819], ["La", "2a", 0, 0, 0], ["Ge", "4f", "1/3", "2/3", 0.1337], ["O", "2c", "1/3", "2/3", 0.25], ["O", "12k", 0.1769, 0.3538, 0.0972]], "relaxed_in": "r²SCAN", "starting_structure": "a guess, made by putting other elements into another crystal's structure, and relaxing or resizing it with learned potentials"}, "ground_state": {"method": "r²SCAN", "program": "dft", "energy_above_hull_meV_per_atom": 8, "band_gap_eV": 3.87, "magnetic_order": "none"}, "notes_on_the_results": {"notes": ["Spin–orbit coupling doesn't change the gap in r²SCAN on this structure, and so is taken not to change HSE06's."]}, "run_times": {"this_property": ["HSE06 single point with band energies (26 atoms, 18 k-points, bands at 2 k-points): 18 s on 16 vCPUs (AMD EPYC).", "r²SCAN+SOC single point with band energies (26 atoms, 32 k-points, with a search for the band edges over many further k-points): 12 s on 16 vCPUs (AMD EPYC).", "Together these used 8.0 vCPU-minutes.", "Of these, the runs added for a study of the band edges with spin–orbit coupling (methods run: r²SCAN+SOC) used 3.2 vCPU-minutes.", "A calculation may also rest on runs that weren't added for it."]}}